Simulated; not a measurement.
{"series": "Adsorption of O2 on H-ended Ge", "what_changes": "the face", "about": "These values are gathered from the members' own records, and the series may have further members that aren't given here. A pair of members is compared in the methods that have both. The methods disagree on it if two put it in opposite orders, each by more than any stated margin, and it's otherwise too close to tell if one is within that margin. Signs are counted likewise. A percentage is null where the mean size is within the margin. Agreement between methods doesn't show that they're right.", "quantities": [{"quantity": "adsorption energy, in eV", "methods_and_checks": ["Plane-wave PAW DFT, with one adsorbate in a periodic slab's cell. A learned potential proposed the poses, r²SCAN+rVV10 relaxed the best, and the other functionals took its lowest structure, which they relaxed again on metals and left as it was elsewhere, so another form may be lower in them. Each value is for the lowest structure found in which the adsorbate stays whole, counted from the clean slab and the free adsorbate, and is negative for binding. A member that reacted in every start, or in effect in its lowest structure, is missing. Reactions weren't searched for and no barrier was calculated, so a member with no remark on a lower product may be only metastable too. Members can also differ in their cell, as each one's coverage shows, and unlike surfaces in their slab's thickness and in how fully they're ended."], "members": [{"member": "Ge(110), with one H on each top Ge atom", "note": "0.7 per nm²; no bond to the surface; the search also met a lower product of a reaction, at -3.14 eV in r²SCAN+rVV10; its class is unchecked against measurements", "r²SCAN+rVV10": -0.1, "rev-vdW-DF2": -0.09, "RPBE-D3": -0.09, "HSE06-D3": -0.08, "ωB97M-V": -0.09}, {"member": "Ge(111), with one H on each top Ge atom", "note": "0.8 per nm²; no bond to the surface; the search also met a lower product of a reaction, at -1.56 eV in r²SCAN+rVV10; its class is unchecked against measurements", "r²SCAN+rVV10": -0.07, "rev-vdW-DF2": -0.07, "RPBE-D3": -0.07, "HSE06-D3": -0.08, "ωB97M-V": -0.08}], "agreement": {"margin": 0.05, "all methods": {"on_each_member's_sign": {"agree": 2, "disagree": 0}, "on_each_pair's_order": {"agree": 0, "disagree": 0, "too_close_to_tell": 1}}, "rev-vdW-DF2 against r²SCAN+rVV10": {"on_each_member's_sign": {"agree": 2, "disagree": 0}, "on_each_pair's_order": {"agree": 0, "disagree": 0, "too_close_to_tell": 1}, "mean_difference": 0.005, "mean_absolute_difference_as_percent_of_the_mean_size": 5.9, "mean_absolute_difference_in_changes_between_members_as_percent_of_their_mean_size": null}, "RPBE-D3 against r²SCAN+rVV10": {"on_each_member's_sign": {"agree": 2, "disagree": 0}, "on_each_pair's_order": {"agree": 0, "disagree": 0, "too_close_to_tell": 1}, "mean_difference": 0.005, "mean_absolute_difference_as_percent_of_the_mean_size": 5.9, "mean_absolute_difference_in_changes_between_members_as_percent_of_their_mean_size": null}, "HSE06-D3 against r²SCAN+rVV10": {"on_each_member's_sign": {"agree": 2, "disagree": 0}, "on_each_pair's_order": {"agree": 0, "disagree": 0, "too_close_to_tell": 1}, "mean_difference": 0.005, "mean_absolute_difference_as_percent_of_the_mean_size": 17.6, "mean_absolute_difference_in_changes_between_members_as_percent_of_their_mean_size": null}, "ωB97M-V against r²SCAN+rVV10": {"on_each_member's_sign": {"agree": 2, "disagree": 0}, "on_each_pair's_order": {"agree": 0, "disagree": 0, "too_close_to_tell": 1}, "mean_difference": 0.0, "mean_absolute_difference_as_percent_of_the_mean_size": 11.8, "mean_absolute_difference_in_changes_between_members_as_percent_of_their_mean_size": null}}}]}